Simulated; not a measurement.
{"formula": "AcB2O4Br", "space_group": "P-1", "property": "band gap", "method": {"name": "HSE06, without phonons or spin–orbit coupling, but for the values that name the coupling", "program": "dft", "known_error": "In our tests on crystals other than halides to which it gave 4 to 6 eV, HSE06 missed 14 measured band gaps by 0.4 eV on average, nearly always too narrow, and 28 edges of absorption by as much, either way."}, "notes": ["The change that spin–orbit coupling makes to the gap is from HSE06 made self-consistent with it.", "Coordinates of k are in the reciprocal axes of the conventional cell."], "values": {"band_gap_eV": 5.9, "gap_type": "direct", "valence_top_at": "Γ", "conduction_bottom_at": "Γ", "least_direct_gap_eV": 5.9, "band_gap_with_spin_orbit_eV": 5.85, "least_direct_gap_with_spin_orbit_eV": 5.85}, "structure": {"cell": {"a": 4.308, "b": 6.789, "c": 8.736, "alpha": 81.81, "beta": 89.7, "gamma": 72.13}, "sites": [["Ac", "2i", 0.2211, 0.0301, 0.2155], ["B", "2i", 0.1603, 0.3524, 0.8606], ["B", "2i", 0.4415, 0.4401, 0.1803], ["O", "2i", 0.1062, 0.469, 0.1671], ["O", "2i", 0.1603, 0.1583, 0.9181], ["O", "2i", 0.3659, 0.7563, 0.8035], ["O", "2i", 0.4669, 0.3793, 0.8329], ["Br", "2i", 0.1447, 0.2176, 0.5416]], "relaxed_in": "r²SCAN", "starting_structure": "a guess, made by putting other elements into another crystal's structure, and relaxing or resizing it with learned potentials"}, "ground_state": {"method": "r²SCAN", "program": "dft", "energy_above_hull_meV_per_atom": 0, "band_gap_eV": 5.28, "band_gap_with_spin_orbit_eV": 5.24, "magnetic_order": "none"}, "notes_on_the_results": {"notes": ["The valence bands are as high at a point near k = (0.15, 0.08, 0.46), to within 0.01 eV."]}, "run_times": {"this_property": ["HSE06 single point with band energies, 2 runs (16 atoms): 17 s (16 k-points, bands at 2 k-points) and 21 s (30 k-points, bands at 7 k-points) on 16 vCPUs.", "HSE06+SOC single point with band energies (16 atoms, 16 k-points, bands at 2 k-points): 8.1 min on 32 vCPUs (Intel Xeon).", "Together these used 4.5 vCPU-hours."]}}